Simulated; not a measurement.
{"formula": "Na3Ac2(BO3)3", "space_group": "Amm2", "property": "orbital make-up of the electronic states", "method": {"name": "r²SCAN, with Löwdin's projections of the states", "program": "our DFT code", "known_error": "In our tests on 61 crystals, our DFT code and VASP agreed within 0.05 eV on a centre and 1 point on a share nine times in ten, but another choice of orbitals often changes a share by 10 to 60% of itself, and typically moves a centre by 0.1 eV, or by 0.3 for an early metal's d and 0.7 for a metal's p."}, "notes": ["Our DFT code projects the states on free atoms' orbitals, made orthogonal by Löwdin's method, and our own script averages over energy, so counts and shares are approximate.", "A shell's centre is the mean energy of the middle 80% of its filled states, over all its element's atoms, and its marks are the means around their 10% and 90% points. Its count includes its share of the bonds, so a formally empty shell has one too.", "What a shell has below the lowest energy that is counted, as in the 2s bands of N, O and F, is left out, so its count can be short.", "Energies are from the valence-band top, and states are counted down to −12 eV. A shell may have gaps between its marks, so its centre is a mean and needn't be a level. Weight in a distant band can pull a mark far out, and the centre too.", "The shares of the highest filled and the lowest empty state are means over any states that are degenerate with them. Those within 0.3 eV can differ, since a flatter band nearby can outweigh that state.", "The d shell of Ac is wide enough to take in part of the neighbours' states, so its weight in the filled states can be too high.", "The f shell of Ac is empty in the free atom, so its count is mixed in from other states, and its weight in the filled states depends much on the projection.", "r²SCAN puts the empty f levels of Ac too low, so their share of the lowest empty states can be too high.", "The values leave out spin–orbit coupling.", "The remaining notes are on the crystal's structure and ground state.", "The gap in r²SCAN is typically 20 to 30% too narrow, by our tests."], "caution": "Some of these results are doubtful; see the notes after them.", "structure": {"cell": {"a": 5.209, "b": 11.56, "c": 7.604}, "sites": [["Na", "2a", 0, 0, 0], ["Na", "2a", 0, 0, 0.4025], ["Na", "2b", 0.5, 0, 0.6377], ["Ac", "4e", 0.5, 0.2136, 0.254], ["B", "2b", 0.5, 0, 0.0187], ["B", "4d", 0, 0.2102, 0.5749], ["O", "2b", 0.5, 0, 0.2019], ["O", "4d", 0, 0.1819, 0.1559], ["O", "4e", 0.5, 0.1029, 0.931], ["O", "8f", 0.2304, 0.1555, 0.5394]], "relaxed_in": "r²SCAN", "starting_structure": "a guess, made by putting other elements into another crystal's structure, and relaxing or resizing it with learned potentials"}, "values": {"filled_shells": {"Ac 6d": {"electrons_per_atom": 1.1, "centre_eV": -2.73, "lower_mark_eV": -5.1, "upper_mark_eV": -0.6}, "Ac 5f": {"electrons_per_atom": 0.4, "centre_eV": -2.27, "lower_mark_eV": -5.0, "upper_mark_eV": -0.4}, "B 2p": {"electrons_per_atom": 1.1, "centre_eV": -3.85, "lower_mark_eV": -4.6, "upper_mark_eV": -3.1}, "O 2p": {"electrons_per_atom": 4.9, "centre_eV": -2.17, "lower_mark_eV": -4.9, "upper_mark_eV": -0.5}}, "shares_within_0.3_eV_of_the_valence_band_top_percent": {"O 2p": 92, "Ac 6d": 3, "Ac 5f": 2, "the rest": 3}, "shares_within_0.3_eV_of_the_conduction_band_bottom_percent": {"Ac 6d": 5, "O 2p": 3, "Ac 5f": 3, "the rest": 89}, "shares_of_the_highest_filled_state_percent": {"O 2p": 94, "Ac 5f": 3, "Ac 6d": 1, "the rest": 2}, "shares_of_the_lowest_empty_state_percent": {"Ac 6d": 5, "Ac 5f": 3, "O 2p": 1, "the rest": 91}}, "ground_state": {"method": "r²SCAN", "program": "our DFT code", "energy_above_hull_meV_per_atom": 6, "magnetic_order": "none"}, "notes_on_the_results": {"notes": ["The rest of the states lies in shells that aren't named, such as most elements' outer s, or in no orbital, as between the atoms. At the conduction-band bottom it is so large that the named shells are a poor description. Most metals' empty p shells aren't projected on, so their neighbours' counts and shares take in part of that weight."]}, "run_times": {"this_property": ["Our DFT code, r²SCAN single point with density of states (17 atoms, 80 k-points, 891-point k-mesh for the density of states): 63 s on 16 vCPUs (Intel Xeon)."]}}